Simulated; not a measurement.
{"material": "amorphous Si₄₁Al₃₄Sc₂₅ oxide", "family": "silicate, aluminate and oxynitride glasses", "design": {"Al": 34, "Mg": 0, "Sr": 0, "La": 0, "Y": 0, "Sc": 25, "Ta": 0, "Ti": 0, "nitrogen": 0}, "nominal_atomic_percent": {"Si": 15.16, "Al": 12.57, "Sc": 9.24, "O": 63.03}, "method": "One small cell of this glass, which a learned potential quenched from the melt. r²SCAN in the DFT code relaxed the atoms without spin, in a cell whose volume the potential had set, and HSE06 was run on the result. A gap lies between a cell's highest filled and lowest empty levels at Γ, so tail and defect states count. The formation energy is from the elements' crystals and O₂ and N₂ molecules, with no correction. The quench is many orders of magnitude faster than any real melt's, and the glass has no hydrogen or pores, so a deposited film may be denser or lighter. This composition may crystallise or unmix when it is really melted.", "check_against_measurements": "None of these values has been checked against measurements.", "atoms_in_the_cell": {"Al": 11, "O": 51, "Sc": 7, "Si": 12}, "shows_crystalline_order": false, "formation_energy_ev_per_atom": -3.139, "r2scan_gap_ev": 4.157, "hse06_gap_ev": 5.466, "relaxation": {"converged": true, "steps": 6, "energy_change_ev": -0.105, "largest_force_left_ev_per_angstrom": 0.038}, "structure_from_the_learned_potential": {"cubic_cell_side_angstrom": 10.161, "positions_angstrom": {"Al": [[0.506, 6.492, 1.796], [1.704, 8.425, 4.213], [0.072, 2.718, 3.487], [7.776, 5.908, 3.249], [1.502, 3.816, 1.37], [0.134, 2.943, 6.654], [4.168, 1.534, 7.271], [8.07, 2.541, 8.758], [7.302, 6.328, 8.029], [1.453, 0.374, 8.232], [2.549, 3.106, 4.667]], "O": [[1.446, 3.913, 3.303], [6.413, 8.306, 1.413], [7.736, 1.4, 7.553], [5.513, 2.527, 1.637], [7.274, 4.682, 4.416], [9.465, 3.542, 8.093], [8.405, 2.708, 3.061], [1.283, 5.442, 8.331], [3.836, 0.518, 1.049], [3.154, 9.517, 4.196], [8.603, 1.986, 0.189], [8.772, 5.864, 8.799], [7.549, 9.671, 5.601], [1.179, 1.641, 4.505], [2.991, 3.079, 0.873], [7.679, 7.259, 6.647], [1.662, 3.62, 6.236], [0.918, 1.564, 9.418], [7.28, 7.516, 3.943], [5.433, 0.263, 3.739], [4.422, 3.082, 7.992], [10.075, 9.988, 0.956], [0.648, 9.085, 8.694], [8.295, 8.975, 9.653], [5.409, 0.427, 6.78], [0.131, 4.371, 0.307], [0.514, 2.24, 1.8], [6.147, 5.099, 7.61], [3.358, 0.423, 8.588], [3.578, 8.26, 10.063], [1.522, 7.462, 2.846], [5.397, 8.097, 5.418], [3.446, 6.87, 7.648], [0.221, 7.389, 0.359], [3.65, 1.766, 5.523], [2.074, 5.574, 1.335], [4.482, 6.817, 2.607], [6.42, 7.237, 9.303], [9.413, 5.86, 2.763], [3.44, 1.953, 3.176], [2.437, 7.16, 5.241], [6.683, 3.435, 9.441], [0.357, 9.345, 4.802], [2.179, 9.957, 6.557], [5.701, 9.8, 9.538], [0.302, 1.196, 6.89], [9.365, 3.177, 5.187], [6.897, 2.109, 5.253], [3.466, 4.656, 4.81], [6.906, 5.273, 1.782], [4.522, 5.169, 9.731]], "Sc": [[7.239, 3.281, 1.379], [3.693, 8.397, 6.424], [2.728, 6.463, 9.538], [2.543, 5.476, 6.488], [5.533, 6.38, 0.92], [2.879, 5.899, 3.321], [5.461, 8.476, 3.258]], "Si": [[9.895, 8.81, 9.977], [4.087, 9.786, 9.882], [10.12, 1.392, 0.523], [10.028, 4.913, 8.975], [7.057, 8.111, 5.484], [4.002, 0.777, 4.203], [3.986, 2.071, 1.584], [6.911, 0.835, 6.305], [7.829, 3.204, 4.554], [6.772, 8.668, 10.022], [5.381, 4.191, 8.68], [0.968, 0.421, 5.593]]}}, "structure_relaxed_by_dft": {"cubic_cell_side_angstrom": 10.161, "positions_angstrom": {"Al": [[0.511, 6.523, 1.816], [1.699, 8.425, 4.212], [0.048, 2.683, 3.489], [7.814, 5.909, 3.285], [1.476, 3.812, 1.388], [0.121, 2.912, 6.662], [4.181, 1.55, 7.272], [8.064, 2.543, 8.762], [7.314, 6.33, 8.012], [1.448, 0.356, 8.235], [2.512, 3.103, 4.665]], "O": [[1.411, 3.888, 3.314], [6.41, 8.305, 1.377], [7.728, 1.407, 7.551], [5.497, 2.563, 1.672], [7.298, 4.712, 4.473], [9.464, 3.536, 8.094], [8.388, 2.746, 3.061], [1.29, 5.448, 8.359], [3.87, 0.537, 1.034], [3.139, 9.525, 4.24], [8.591, 1.965, 0.188], [8.769, 5.848, 8.802], [7.55, 9.68, 5.606], [1.164, 1.61, 4.518], [2.975, 3.075, 0.896], [7.715, 7.27, 6.638], [1.647, 3.606, 6.248], [0.916, 1.542, 9.424], [7.308, 7.537, 3.946], [5.412, 0.268, 3.717], [4.447, 3.098, 7.985], [10.058, 9.968, 0.948], [0.674, 9.053, 8.703], [8.295, 8.966, 9.607], [5.408, 0.433, 6.771], [0.1, 4.344, 0.318], [0.501, 2.209, 1.802], [6.161, 5.101, 7.585], [3.359, 0.483, 8.588], [3.545, 8.309, 10.03], [1.568, 7.475, 2.837], [5.413, 8.104, 5.405], [3.44, 6.861, 7.63], [0.193, 7.372, 0.364], [3.637, 1.773, 5.53], [2.053, 5.572, 1.343], [4.522, 6.83, 2.597], [6.416, 7.226, 9.291], [9.448, 5.892, 2.814], [3.429, 1.946, 3.183], [2.453, 7.154, 5.236], [6.688, 3.46, 9.454], [0.348, 9.311, 4.823], [2.177, 9.921, 6.577], [5.706, 9.799, 9.511], [0.3, 1.162, 6.895], [9.348, 3.147, 5.196], [6.873, 2.124, 5.25], [3.417, 4.663, 4.801], [6.949, 5.265, 1.805], [4.541, 5.191, 9.725]], "Sc": [[7.226, 3.275, 1.364], [3.694, 8.375, 6.386], [2.727, 6.523, 9.507], [2.534, 5.461, 6.472], [5.581, 6.36, 0.931], [2.906, 5.919, 3.29], [5.514, 8.495, 3.228]], "Si": [[9.887, 8.794, 9.969], [4.097, 9.818, 9.857], [10.108, 1.373, 0.526], [10.029, 4.904, 8.989], [7.067, 8.116, 5.488], [3.992, 0.777, 4.21], [3.973, 2.073, 1.6], [6.906, 0.843, 6.291], [7.822, 3.223, 4.56], [6.772, 8.659, 9.985], [5.393, 4.214, 8.671], [0.97, 0.384, 5.607]]}}, "run_times": ["a learned potential's quench at 7 K/ps in LAMMPS, 4 melts to a run, 4 runs (403 atoms): 3,158 to 3,346 s each on 4 vCPUs (Intel Xeon).", "a learned potential's quench of 6 small cells in LAMMPS (81 atoms): 206 s on 4 vCPUs (AMD EPYC).", "r²SCAN relaxation, 6 runs (79 to 81 atoms): 28 to 59 s each on 16 vCPUs (AMD EPYC, Intel Xeon).", "r²SCAN single point, 6 runs (79 to 81 atoms): 5 to 16 s each on 16 vCPUs (AMD EPYC, Intel Xeon).", "HSE06 single point, 6 runs (79 to 81 atoms): 12 to 39 s each on 16 vCPUs (AMD EPYC, Intel Xeon)."]}